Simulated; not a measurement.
{"material": "Pm-3m VTc(110) on Aea2 Si₂CN₄(100)", "family": "metals on semiconductors and insulators", "design": {"substrate": "Si2CN4", "film": "VTc", "fit": 1}, "method": "One abrupt interface between two stoichiometric slabs in vacuum, at 0 K, with the film strained to the substrate. Indices are on the axes of each space group's standard setting. Each crystal was relaxed beforehand in r²SCAN+rVV10 in VASP. The learned potential PET-MAD ranked its faces and endings, and with D3 chose the arrangement, and but for magnetic metals and some other magnets set the film's thinning and inner displacements and each slab's far face, which DFT holds as they are. r²SCAN+rVV10 in our DFT code (PAW, 480 eV, dipole correction) relaxed up to 6 Å on each side of the interface, and the same atoms of each slab alone, for up to three pairs of endings. The values are those of the pair with the highest work of separation less the cost of its two cuts, which is the potential's less what the bare slabs gain in DFT. Band edges are those of the unstrained bulk crystals in HSE06, plus any spin–orbit shift from r²SCAN in VASP, lined up by the atoms' potentials in each slab's middle, and followed to the interface along any field there.", "check_against_measurements": {"summary": "The barriers were compared with published measurements on 249 pairs, whatever face was measured and with a pair's two barriers related by its measured gap, and were 0.45 eV off for electrons and 0.53 for holes (root mean square), with the largest misses on wide gaps. Their differences between two substrates under one metal beat predicting none, though for electrons only narrowly without the gaps of over 5 eV, but those between two metals on one substrate didn't: they were 0.44 eV off against 0.38, though 70% of those measured at 0.2 eV or more had the right sign. The works were compared with those of 62 pairs, mostly from liquid drops on ceramics or glass and then raised by 28% (the median by which the solid metals' calculated surface energies exceed their liquids' measured surface tensions), and were 0.76 J/m² too high on average, most of all on nitrides, SiC and diamond, and their differences were worse than predicting none (1.04 against 0.54 J/m²). The dipole is unchecked. Where two metals' barriers were calculated to differ by 0.65 eV or more, the measured difference was typically a third of that, so a ranking of metals is the calculation's, and may not hold in real contacts. The 25 electron barriers that were calculated at 0.6 eV or less, with 1.5 eV or more for holes, were 0.5 eV too low on average. About a fifth of the library was added after this comparison: most of its magnets, ordered alloys and semimetals, every crystal of over 24 atoms, and those with Pr, Nd or a noble gas. Eleven electron barriers with those metals, seven of them Cr's, were then 0.77 eV off, or 0.43 without Cr on BN, which was 2.2 eV too low. Three more were stopped unfinished.", "properties": {"electron barrier": {"bar": "missed, with an error in a change of substrate of 0.63 eV, against a bar of 0.40 and 1.31 for predicting no change", "least_change_taken_as_resolved": "0.65 eV"}, "hole barrier": {"bar": "missed, with an error in a change of substrate of 0.80 eV, against a bar of 0.40 and 1.71 for predicting no change", "least_change_taken_as_resolved": "0.8 eV"}}, "failed": {"a barrier's change between two metals on one substrate": "an error of 0.44 eV, against a bar of 0.40 and 0.38 for predicting no change", "work of separation": "an error in a change of 1.04 J/m², against a bar of 0.45 and 0.54 for predicting no change"}}, "known_limit": "Against measurements of liquid metals on crystals with a gap, this method's works of separation did worse than predicting no change. They are those of ideal, clean faces, and can be many times the measured ones, above all on diamond, SiC and nitrides. Our DFT code often warns that a k-mesh, which is shifted off Γ, lacks the crystal's symmetry. For 107 bulk crystals with that warning, the HSE06 gaps were within 0.1 eV of VASP's. Its effect on the slabs is untested.", "warnings": ["Nothing tests how far the two crystals would react in time, or whether this interface could be grown. Other faces, endings or oxygen contents can give very different values."], "substrate": {"formula": "Si2CN4", "space_group": "Aea2", "lattice_lengths_A": [5.447, 13.937, 4.835], "face": "(100)", "cells_in_the_ending": 1, "outer_planes_before_relaxing": "SiN, CN₂ at 0.7 Å, SiN at 1.3 Å, SiN at 2.8 Å", "on_the_relaxed_bare_face": "each element's outermost atom lies at a depth of 0.0 Å for N, 0.4 Å for C and 0.5 Å for Si", "hse06_gap_eV": 5.77, "r2scan_rvv10_gap_without_spin_orbit_coupling_eV": 4.9, "spin_orbit_coupling_included": false, "bare_ionisation_energy_eV": 7.69, "bare_electron_affinity_eV": 1.92}, "film": {"formula": "VTc", "space_group": "Pm-3m", "lattice_lengths_A": [3.003, 3.003, 3.003], "face": "(110)", "cells_in_the_ending": 1, "outer_planes_before_relaxing": "VTc, VTc at 2.1 Å", "on_the_relaxed_bare_face": "each element's outermost atom lies at a depth of 0.0 Å for Tc and 0.0 Å for V", "note": "The lattice lengths are the unstrained crystal's, and the bare levels the strained film's.", "bare_work_function_eV": 4.85}, "fit": "8 cells of VTc(110) on 3 of Si₂CN₄(100), with [1-12] along [011], in 101.1 Å² and 243 atoms; the film is strained by +0.5% and −1.4% in the plane and +0.4% along its normal", "values": {"electron_barrier_eV": 3.03, "hole_barrier_eV": 2.74, "work_of_separation_J_per_m2": 2.33, "shortest_distance_across_A": 2.05, "interface_dipole_eV": -0.1}, "standard_errors": {}, "definitions": {"electron_barrier_eV": "The substrate's conduction edge less the Fermi level.", "hole_barrier_eV": "The Fermi level less the substrate's valence edge.", "work_of_separation_J_per_m2": "The energy to part the interface into two relaxed slabs, with the film still strained.", "shortest_distance_across_A": "The shortest distance between an atom of the substrate and one of the film.", "interface_dipole_eV": "How far joining raises the film's levels against the substrate's, from where a common vacuum level puts them."}, "search": ["the learned potential PET-MAD, with D3's dispersion, relaxed 32 placings, and has a work of separation of 2.26 J/m² for this one", "Si₂CN₄ ends, before relaxing and in one cell of its face, in SiN, CN₂ at 0.7 Å, SiN at 1.3 Å, SiN at 2.8 Å", "VTc ends, before relaxing and in one cell of its face, in VTc, VTc at 2.1 Å"], "other_endings": [], "bonding": "shortest distance across 2.05 Å (V–N, the film's atom first); contacts within 1.17 times their covalent radii and 0.7 Å of both atoms' shortest: V–N 6.9 per nm² at 2.05–2.33 Å, Tc–C 3.0 per nm² at 2.07–2.20 Å, Tc–N 6.9 per nm² at 2.16–2.54 Å, V–C 4.0 per nm² at 2.33–2.59 Å, Tc–Si 4.0 per nm² at 2.43–2.93 Å, V–Si 4.0 per nm² at 2.44–2.90 Å", "structure": {"cell_A": [[-2.418, 6.968, 0.0], [-12.088, -6.968, 0.0], [0.0, 0.0, 43.2]], "symbols": "N Si N C N Si N N Si N C N Si N N Si N C N Si N N Si N C N Si N N Si N C N Si N N Si N C N Si N N Si N C N Si N N Si N C N Si N N Si N C N Si N N Si N C N Si N N Si N C N Si N N Si N C N Si N N Si N C N Si N N Si N C N Si N N Si N C N Si N N Si N C N Si N N Si N C N Si N N Si N C N Si N N Si N C N Si N N Si N C N Si N N Si N C N Si N V Tc V Tc V Tc V Tc V Tc V Tc V Tc V Tc V Tc V Tc V Tc V Tc V Tc V Tc V Tc V Tc V Tc V Tc V Tc V Tc V Tc V Tc V Tc V Tc V Tc V Tc V Tc V Tc V Tc V Tc V Tc V Tc V Tc V Tc V Tc V Tc V Tc V Tc V Tc V Tc V Tc V Tc V Tc V Tc V Tc V Tc V Tc V Tc", "substrate_atoms": 147, "positions_from_the_learned_potential_A": [[-5.57, 2.68, 6.73], [-7.06, 2.33, 7.22], [-7.78, 0.84, 7.15], [-7.54, -0.37, 7.18], [-4.99, 5.42, 7.22], [-4.86, 3.79, 7.74], [-8.01, 3.5, 8.02], [-5.57, 3.74, 9.36], [-7.25, 4.1, 9.48], [-5.11, -1.2, 9.66], [-5.05, -0.04, 9.96], [-5.06, 1.13, 10.25], [-4.83, 2.79, 10.59], [-8.0, 3.19, 10.75], [-5.57, 3.17, 12.1], [-7.25, 2.82, 12.25], [-7.53, 1.2, 12.64], [-7.5, -0.0, 12.78], [-2.69, -1.2, 12.92], [-4.83, 4.15, 13.3], [-5.57, -3.17, 13.46], [-5.57, 3.8, 14.82], [-7.25, 4.15, 14.98], [-5.11, -1.2, 15.36], [-5.08, -0.0, 15.5], [-5.11, 1.2, 15.64], [-4.83, 2.82, 16.03], [-7.99, 3.17, 16.18], [-5.57, 3.17, 17.54], [-7.25, 2.82, 17.7], [-7.53, 1.2, 18.08], [-7.5, -0.0, 18.23], [-2.69, -1.2, 18.37], [-4.83, 4.15, 18.75], [-5.57, -3.17, 18.9], [-5.58, 3.74, 20.25], [-7.25, 4.1, 20.43], [-5.1, -1.25, 20.89], [-5.0, -0.06, 21.05], [-4.95, 1.13, 21.25], [-4.8, 2.8, 21.46], [-8.01, 3.08, 21.64], [-5.6, 3.27, 22.93], [-7.28, 2.98, 23.2], [-7.53, 1.62, 24.25], [-7.41, 0.32, 24.57], [-2.31, -0.96, 23.01], [-4.91, 4.47, 23.96], [-5.53, -2.8, 24.26], [-12.82, -4.29, 6.73], [-2.22, 2.33, 7.22], [-2.95, 0.84, 7.15], [-2.7, -0.37, 7.18], [-12.24, -1.54, 7.22], [-12.11, -3.18, 7.74], [-3.17, 3.5, 8.02], [-12.83, -3.23, 9.36], [-2.42, 4.1, 9.48], [-2.69, 5.76, 9.66], [-0.22, -0.04, 9.96], [-12.32, -5.84, 10.25], [-12.08, -4.18, 10.59], [-3.16, 3.19, 10.75], [-12.82, -3.8, 12.1], [-2.41, 2.82, 12.25], [-2.69, 1.2, 12.64], [-2.66, 0.0, 12.78], [-12.36, -1.2, 12.92], [-12.08, -2.82, 13.3], [-3.15, 3.8, 13.46], [-12.82, -3.17, 14.82], [-2.41, 4.15, 14.98], [-2.69, 5.77, 15.36], [-0.24, -0.0, 15.5], [-12.36, -5.77, 15.64], [-12.08, -4.15, 16.03], [-3.15, 3.17, 16.18], [-12.82, -3.8, 17.54], [-2.41, 2.82, 17.7], [-2.69, 1.2, 18.08], [-2.66, 0.0, 18.23], [-12.36, -1.2, 18.37], [-12.08, -2.82, 18.75], [-3.15, 3.8, 18.9], [-12.83, -3.16, 20.26], [-2.4, 4.24, 20.4], [-2.59, 5.91, 20.72], [-0.2, 0.1, 21.05], [-12.37, -5.71, 21.41], [-12.09, -4.03, 21.54], [-3.15, 3.27, 21.66], [-12.86, -3.32, 22.96], [-2.38, 3.08, 23.19], [-2.3, 1.37, 23.74], [-2.3, 0.2, 23.31], [-12.68, -0.37, 23.48], [-12.16, -2.0, 23.91], [-3.24, 3.95, 24.42], [-7.99, -4.29, 6.73], [-9.48, -4.64, 7.22], [-12.62, 0.84, 7.15], [-12.38, -0.37, 7.18], [-7.4, -1.54, 7.22], [-7.27, -3.18, 7.74], [-10.42, -3.47, 8.02], [-7.99, -3.23, 9.36], [-9.67, -2.87, 9.48], [-9.94, -1.2, 9.66], [-9.89, -0.04, 9.96], [-9.9, 1.13, 10.25], [-9.67, 2.79, 10.59], [-10.42, -3.78, 10.75], [-7.99, -3.8, 12.1], [-9.66, -4.15, 12.25], [-12.36, 1.2, 12.64], [-12.33, -0.0, 12.78], [-7.53, -1.2, 12.92], [-7.25, -2.82, 13.3], [-10.41, -3.17, 13.46], [-7.99, -3.17, 14.82], [-9.66, -2.82, 14.98], [-9.94, -1.2, 15.36], [-9.91, 0.0, 15.5], [-9.94, 1.2, 15.64], [-7.25, -4.15, 16.03], [-10.41, -3.8, 16.18], [-7.99, -3.8, 17.54], [-9.66, -4.15, 17.7], [-12.36, 1.2, 18.08], [-12.33, -0.0, 18.23], [-7.53, -1.2, 18.37], [-7.25, -2.82, 18.75], [-10.41, -3.17, 18.9], [-8.0, -3.22, 20.24], [-9.66, -2.79, 20.4], [-9.87, -1.14, 20.77], [-9.93, 0.02, 21.08], [-10.05, 1.17, 21.43], [-7.29, -4.15, 21.5], [-10.41, -3.72, 21.66], [-8.03, -3.46, 22.91], [-9.73, -3.61, 23.24], [-10.03, -5.0, 24.29], [-12.6, 0.61, 24.35], [-7.6, -0.87, 23.98], [-7.21, -2.51, 24.05], [-10.42, -2.23, 24.05], [-5.13, 3.72, 36.47], [-7.54, 2.85, 36.44], [-6.34, 1.98, 34.43], [-6.34, 4.6, 34.41], [-5.13, 3.73, 32.3], [-7.55, 2.85, 32.31], [-6.34, 1.98, 30.21], [-6.33, 4.6, 30.2], [-5.13, 3.72, 28.05], [-7.51, 2.87, 28.09], [-6.26, 1.99, 25.94], [-3.99, -2.29, 25.88], [-9.96, 1.98, 36.47], [-12.38, 1.11, 36.44], [-11.18, 0.24, 34.43], [-8.76, -4.11, 34.41], [-9.97, 1.98, 32.3], [-12.39, 1.11, 32.31], [-11.18, 0.24, 30.21], [-8.77, -4.12, 30.2], [-9.98, 2.01, 28.13], [-12.4, 1.11, 28.05], [-11.05, 0.3, 26.07], [-8.7, -4.08, 26.03], [-5.13, -1.5, 36.47], [-7.54, -2.37, 36.44], [-6.34, -3.24, 34.43], [-6.34, -0.63, 34.41], [-5.13, -1.5, 32.3], [-7.55, -2.37, 32.31], [-6.35, -3.24, 30.23], [-6.35, -0.63, 30.22], [-5.13, -1.51, 28.17], [-7.56, -2.34, 28.09], [-6.32, -3.28, 26.14], [-6.35, -0.59, 26.05], [-0.29, 0.24, 36.47], [-2.71, -0.63, 36.44], [-3.92, 5.47, 34.43], [-1.51, 1.11, 34.41], [-0.3, 0.24, 32.3], [-2.72, -0.63, 32.31], [-3.92, 5.47, 30.2], [-1.51, 1.11, 30.2], [-0.29, 0.26, 28.06], [-2.7, -0.63, 28.04], [-3.81, 5.51, 26.01], [-1.53, 1.2, 25.92], [-9.96, -3.24, 36.47], [-12.38, -4.11, 36.44], [-11.18, -4.98, 34.43], [-11.18, -2.37, 34.41], [-9.97, -3.24, 32.3], [-12.39, -4.11, 32.31], [-11.18, -4.98, 30.2], [-11.18, -2.37, 30.2], [-9.95, -3.25, 28.08], [-12.41, -4.13, 28.09], [-11.23, -4.99, 25.94], [-11.18, -2.45, 26.07], [-7.54, 0.24, 36.47], [-9.96, -0.63, 36.44], [-8.76, -1.5, 34.43], [-8.76, 1.11, 34.41], [-7.55, 0.24, 32.3], [-9.97, -0.63, 32.31], [-8.76, -1.49, 30.2], [-8.76, 1.11, 30.2], [-7.57, 0.24, 28.05], [-9.97, -0.64, 28.06], [-8.89, -1.51, 25.68], [-8.77, 1.12, 26.03], [-2.71, 1.98, 36.47], [-5.13, 1.11, 36.44], [-3.92, 0.24, 34.43], [-3.92, 2.86, 34.41], [-2.72, 1.98, 32.3], [-5.13, 1.11, 32.31], [-3.91, 0.25, 30.22], [-3.92, 2.87, 30.2], [-2.71, 1.98, 28.06], [-5.14, 1.07, 28.13], [-3.97, 0.25, 26.06], [-4.02, 2.82, 26.09], [-12.38, -1.5, 36.47], [-2.71, 4.6, 36.44], [-1.51, 3.73, 34.43], [-13.59, -0.63, 34.41], [-12.39, -1.5, 32.3], [-2.72, 4.6, 32.31], [-1.5, 3.72, 30.2], [-13.6, -0.63, 30.19], [-12.4, -1.49, 28.09], [-2.7, 4.62, 28.04], [-1.54, 3.77, 25.95], [-13.48, -0.6, 25.88]], "relaxed_positions_A": [[-5.57, 2.68, 6.73], [-7.06, 2.33, 7.22], [-7.78, 0.84, 7.15], [-7.54, -0.37, 7.18], [-4.99, 5.42, 7.22], [-4.86, 3.79, 7.74], [-8.01, 3.5, 8.02], [-5.57, 3.74, 9.36], [-7.25, 4.1, 9.48], [-5.11, -1.2, 9.66], [-5.05, -0.04, 9.96], [-5.06, 1.13, 10.25], [-4.83, 2.79, 10.59], [-8.0, 3.19, 10.75], [-5.57, 3.17, 12.1], [-7.25, 2.82, 12.25], [-7.53, 1.2, 12.64], [-7.5, 0.0, 12.78], [-2.69, -1.2, 12.92], [-4.83, 4.15, 13.3], [-5.57, -3.17, 13.46], [-5.57, 3.8, 14.82], [-7.25, 4.15, 14.98], [-5.11, -1.2, 15.36], [-5.08, 0.0, 15.5], [-5.11, 1.2, 15.64], [-4.83, 2.82, 16.03], [-7.99, 3.17, 16.18], [-5.57, 3.17, 17.54], [-7.25, 2.82, 17.7], [-7.53, 1.2, 18.08], [-7.5, 0.0, 18.23], [-2.69, -1.2, 18.37], [-4.83, 4.15, 18.75], [-5.57, -3.17, 18.9], [-5.58, 3.75, 20.25], [-7.25, 4.12, 20.44], [-5.09, -1.21, 20.85], [-5.02, -0.03, 21.05], [-4.99, 1.16, 21.28], [-4.82, 2.84, 21.5], [-8.01, 3.11, 21.66], [-5.61, 3.33, 22.94], [-7.28, 2.99, 23.24], [-7.47, 1.58, 24.25], [-7.4, 0.28, 24.56], [-2.28, -0.95, 23.05], [-4.91, 4.5, 24.01], [-5.57, -2.84, 24.32], [-12.82, -4.29, 6.73], [-2.22, 2.33, 7.22], [-2.95, 0.84, 7.15], [-2.7, -0.37, 7.18], [-12.24, -1.54, 7.22], [-12.11, -3.18, 7.74], [-3.17, 3.5, 8.02], [-12.83, -3.23, 9.36], [-2.42, 4.1, 9.48], [-2.69, 5.76, 9.66], [-0.22, -0.04, 9.96], [-12.32, -5.84, 10.25], [-12.08, -4.18, 10.59], [-3.16, 3.19, 10.75], [-12.82, -3.8, 12.1], [-2.41, 2.82, 12.25], [-2.69, 1.2, 12.64], [-2.66, 0.0, 12.78], [-12.36, -1.2, 12.92], [-12.08, -2.82, 13.3], [-3.15, 3.8, 13.46], [-12.82, -3.17, 14.82], [-2.41, 4.15, 14.98], [-2.69, 5.77, 15.36], [-0.24, 0.0, 15.5], [-12.36, -5.77, 15.64], [-12.08, -4.15, 16.03], [-3.15, 3.17, 16.18], [-12.82, -3.8, 17.54], [-2.41, 2.82, 17.7], [-2.69, 1.2, 18.08], [-2.66, 0.0, 18.23], [-12.36, -1.2, 18.37], [-12.08, -2.82, 18.75], [-3.15, 3.8, 18.9], [-12.84, -3.17, 20.25], [-2.41, 4.24, 20.41], [-2.59, 5.91, 20.7], [-0.22, 0.1, 21.05], [-12.41, -5.72, 21.41], [-12.1, -4.04, 21.54], [-3.16, 3.29, 21.68], [-12.86, -3.32, 22.95], [-2.38, 3.09, 23.22], [-2.34, 1.4, 23.76], [-2.29, 0.22, 23.33], [-12.47, -0.35, 23.36], [-12.12, -2.0, 23.88], [-3.22, 3.97, 24.46], [-7.99, -4.29, 6.73], [-9.48, -4.64, 7.22], [-12.62, 0.84, 7.15], [-12.38, -0.37, 7.18], [-7.4, -1.54, 7.22], [-7.27, -3.18, 7.74], [-10.42, -3.47, 8.02], [-7.99, -3.23, 9.36], [-9.67, -2.87, 9.48], [-9.94, -1.2, 9.66], [-9.89, -0.04, 9.96], [-9.9, 1.13, 10.25], [-9.67, 2.79, 10.59], [-10.42, -3.78, 10.75], [-7.99, -3.8, 12.1], [-9.66, -4.15, 12.25], [-12.36, 1.2, 12.64], [-12.33, 0.0, 12.78], [-7.53, -1.2, 12.92], [-7.25, -2.82, 13.3], [-10.41, -3.17, 13.46], [-7.99, -3.17, 14.82], [-9.66, -2.82, 14.98], [-9.94, -1.2, 15.36], [-9.91, 0.0, 15.5], [-9.94, 1.2, 15.64], [-7.25, -4.15, 16.03], [-10.41, -3.8, 16.18], [-7.99, -3.8, 17.54], [-9.66, -4.15, 17.7], [-12.36, 1.2, 18.08], [-12.33, 0.0, 18.23], [-7.53, -1.2, 18.37], [-7.25, -2.82, 18.75], [-10.41, -3.17, 18.9], [-8.0, -3.2, 20.24], [-9.66, -2.8, 20.41], [-9.9, -1.16, 20.76], [-9.94, 0.01, 21.05], [-10.02, 1.18, 21.35], [-7.29, -4.14, 21.51], [-10.42, -3.74, 21.65], [-8.05, -3.52, 22.92], [-9.74, -3.69, 23.25], [-10.06, -5.07, 24.32], [-12.61, 0.52, 24.34], [-7.62, -0.87, 23.93], [-7.26, -2.53, 24.07], [-10.4, -2.31, 24.07], [-5.14, 3.72, 36.55], [-7.56, 2.85, 36.52], [-6.35, 1.98, 34.51], [-6.35, 4.59, 34.49], [-5.15, 3.72, 32.38], [-7.56, 2.85, 32.39], [-6.35, 1.98, 30.26], [-6.36, 4.6, 30.26], [-5.13, 3.71, 28.11], [-7.54, 2.85, 28.14], [-6.28, 1.97, 25.97], [-3.98, -2.31, 25.97], [-9.97, 1.98, 36.55], [-12.39, 1.11, 36.52], [-11.19, 0.24, 34.51], [-8.77, -4.12, 34.49], [-9.98, 1.98, 32.38], [-12.4, 1.11, 32.39], [-11.19, 0.23, 30.27], [-8.77, -4.12, 30.25], [-10.0, 1.99, 28.18], [-12.41, 1.12, 28.12], [-11.1, 0.3, 26.1], [-8.72, -4.09, 26.08], [-5.14, -1.51, 36.55], [-7.56, -2.38, 36.52], [-6.35, -3.24, 34.51], [-6.35, -0.63, 34.49], [-5.15, -1.5, 32.38], [-7.56, -2.37, 32.39], [-6.36, -3.25, 30.28], [-6.36, -0.64, 30.27], [-5.14, -1.53, 28.2], [-7.57, -2.36, 28.13], [-6.33, -3.31, 26.18], [-6.33, -0.59, 26.1], [-0.3, 0.24, 36.55], [-2.72, -0.63, 36.52], [-3.94, 5.47, 34.51], [-1.52, 1.11, 34.49], [-0.31, 0.24, 32.38], [-2.73, -0.63, 32.39], [-3.94, 5.47, 30.26], [-1.52, 1.11, 30.26], [-0.3, 0.25, 28.11], [-2.72, -0.63, 28.1], [-3.87, 5.5, 26.09], [-1.53, 1.19, 26.02], [-9.97, -3.25, 36.55], [-12.39, -4.12, 36.52], [-11.19, -4.99, 34.51], [-11.19, -2.37, 34.49], [-9.98, -3.24, 32.38], [-12.4, -4.12, 32.39], [-11.2, -4.98, 30.25], [-11.19, -2.37, 30.26], [-9.97, -3.25, 28.12], [-12.41, -4.1, 28.13], [-11.24, -5.0, 26.0], [-11.19, -2.43, 26.08], [-7.56, 0.24, 36.55], [-9.97, -0.63, 36.52], [-8.77, -1.5, 34.51], [-8.77, 1.11, 34.49], [-7.56, 0.24, 32.38], [-9.98, -0.63, 32.39], [-8.78, -1.5, 30.26], [-8.78, 1.11, 30.26], [-7.57, 0.23, 28.11], [-9.98, -0.64, 28.1], [-8.93, -1.49, 25.68], [-8.76, 1.08, 26.05], [-2.72, 1.98, 36.55], [-5.14, 1.11, 36.52], [-3.94, 0.24, 34.51], [-3.94, 2.85, 34.49], [-2.73, 1.98, 32.38], [-5.15, 1.11, 32.39], [-3.93, 0.24, 30.27], [-3.94, 2.86, 30.26], [-2.71, 1.98, 28.13], [-5.14, 1.08, 28.16], [-3.98, 0.25, 26.08], [-4.0, 2.8, 26.12], [-12.39, -1.51, 36.55], [-2.72, 4.59, 36.52], [-1.52, 3.72, 34.51], [-13.61, -0.63, 34.49], [-12.4, -1.5, 32.38], [-2.73, 4.59, 32.39], [-1.52, 3.72, 30.27], [-13.61, -0.63, 30.25], [-12.42, -1.48, 28.15], [-2.73, 4.6, 28.12], [-1.56, 3.79, 26.04], [-13.53, -0.57, 26.01]], "largest_force_eV_per_A": 0.067}, "run_times": ["structure search with the learned potential PET-MAD and D3 (243 atoms): 799 s on 16 vCPUs (AMD EPYC).", "r²SCAN+rVV10 potentials and edges of a bulk crystal in our DFT code (14 atoms): 5 s on 16 vCPUs (AMD EPYC).", "HSE06 band edges of a bulk crystal in our DFT code (14 atoms): 16 s on 16 vCPUs (AMD EPYC).", "r²SCAN+rVV10 relaxation of a slab in our DFT code, 3 runs (96 to 243 atoms): 87 to 1,345 s each on 16 vCPUs (Intel Xeon).", "r²SCAN+rVV10 single point of a slab in our DFT code (243 atoms): 234 s on 60 vCPUs (Intel Xeon).", "r²SCAN+rVV10 single point of a slab in our DFT code, 2 runs (96 to 147 atoms): 103 to 598 s each on 16 vCPUs (Intel Xeon)."]}